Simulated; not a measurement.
{"formula": "FrAlPo2", "space_group": "C2/c", "property": "band gap", "method": {"name": "HSE06, without phonons or spin–orbit coupling, but for the values that name the coupling", "program": "dft", "known_error": "We have no test against measurement on compounds of Po or At, and in our tests on 56 of Tl, Pb or Bi, HSE06 without spin–orbit coupling missed the measured gap by 0.5 eV on average, and was usually too wide."}, "notes": ["HSE06's band edges were sought on its k-mesh, at points where the ground state's bands lie at or near their edges, and where its own levels pointed to a narrower gap. So a place that symmetry doesn't fix is usually taken from those bands, and is only rough.", "The change that spin–orbit coupling makes to the gap is from HSE06 made self-consistent with it.", "In our tests on 16 gaps under 4 eV, HSE06 with the coupling was 0.2 eV narrower than measured on average, and it can be 1 eV narrower in an ionic crystal.", "Coordinates of k are in the reciprocal axes of the conventional cell.", "The remaining notes are on the crystal's structure and ground state.", "Nearly all the compounds of Fr and Po from which the hull is built are copies of like elements' compounds, so a missing competing phase is likelier than usual."], "values": {"band_gap_eV": 2.14, "gap_type": "indirect", "valence_top_at": "near k = (0, 0.4, 0)", "conduction_bottom_at": "Γ", "least_direct_gap_eV": 2.22, "least_direct_gap_at": "Γ", "band_gap_with_spin_orbit_eV": 1.64, "gap_type_with_spin_orbit": "direct, or nearly so", "least_direct_gap_with_spin_orbit_eV": 1.64}, "structure": {"cell": {"a": 8.218, "b": 13.671, "c": 6.777, "beta": 114.78}, "sites": [["Fr", "4e", 0, 0.132, 0.25], ["Al", "4e", 0, 0.5015, 0.25], ["Po", "8f", 0.1915, 0.3839, 0.1004]], "relaxed_in": "r²SCAN+rVV10", "starting_structure": "a guess, made by putting other elements into another crystal's structure, with its cell estimated from like compounds, by learned potentials and a fit to DFT's volumes"}, "ground_state": {"method": "r²SCAN+rVV10", "program": "dft", "energy_above_hull_meV_per_atom": 0, "band_gap_eV": 1.9, "band_gap_with_spin_orbit_eV": 1.51, "magnetic_order": "none"}, "notes_on_the_results": {"notes": ["At their nearest, the two edges' k-points lie 0.18 Å⁻¹ apart."]}, "run_times": {"this_property": ["HSE06 single point with band energies (8 atoms, 36 k-points, bands at 10 k-points): 40 s on 32 vCPUs (Intel Xeon).", "HSE06 single point with band energies (8 atoms, 18 k-points, bands at 1 k-point): 26 s on 16 vCPUs (Intel Xeon).", "HSE06+SOC single point with band energies (8 atoms, 18 k-points, bands at 1 k-point): 7.1 min on 32 vCPUs (Intel Xeon).", "Together these used 4.2 vCPU-hours."]}}